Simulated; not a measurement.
{"formula": "Zr5GeBi3", "space_group": "P6_3/mcm", "property": "plasma frequency and Fermi velocity", "method": {"name": "r²SCAN", "program": "The DFT code and BoltzTraP2 26.3.1", "known_error": "In our tests on 28 metals, its plasma frequencies missed the measured ones by 13% in the median and were mostly too high, most of all in the magnets Fe and FeSn, at 1.7 and 2.6 times the measured."}, "notes": ["BoltzTraP2 interpolated the bands from 768 irreducible k-points. The sums over the Fermi surface are at 300 K, without spin–orbit coupling. The plasma frequency is Drude's, unscreened. All electrons are taken to have one mean free path λ, which isn't calculated. Correlations that make electrons heavier are left out."], "values": {"plasma_frequency_eV": 2.58, "rms_fermi_velocity_1e5_m_per_s": 3.32, "resistivity_times_mean_free_path_1e-16_ohm_m2": 27.1, "lowest_plasma_frequency_eV": 2.25, "highest_plasma_frequency_eV": 3.15, "resistivity_times_mean_free_path_along_best_axis_1e-16_ohm_m2": 18.7, "resistivity_times_mean_free_path_along_worst_axis_1e-16_ohm_m2": 34.9}, "structure": {"cell": {"a": 8.829, "c": 5.959}, "sites": [["Zr", "4d", "1/3", "2/3", 0], ["Zr", "6g", 0.2601, 0, 0.25], ["Ge", "2b", 0, 0, 0], ["Bi", "6g", 0.6061, 0, 0.25]], "relaxed_in": "r²SCAN", "starting_structure": "a guess, made by putting other elements into another crystal's structure, and relaxing or resizing it with learned potentials"}, "ground_state": {"method": "r²SCAN", "program": "dft", "energy_above_hull_meV_per_atom": 0, "magnetic_order": "none"}, "notes_on_the_results": {"notes": ["The plasma frequency is 2.25 eV in the ab plane and 3.15 along c, with a root mean square of 2.58. On their own k-mesh, these sums have 0.52 states per eV and atom at the Fermi level.", "The resistivity times λ is 34.9 × 10⁻¹⁶ Ω m² in the ab plane and 18.7 along c, with a harmonic mean of 27.1."]}, "run_times": {"this_property": ["r²SCAN single point with band energies, 9 runs (18 atoms, 175 k-points): from 11 s (bands at 60 k-points) to 94 s (bands at 768 k-points) on 16 vCPUs, summing to 7.0 min.", "BoltzTraP2, band interpolation and Boltzmann transport, 5 runs (18 atoms): from 2 s (7 bands, 60 irreducible k-points) to 8 s (9 bands, 768 irreducible k-points) on 4 vCPUs (Intel Xeon), summing to 19 s.", "Together these used 1.9 vCPU-hours."]}}